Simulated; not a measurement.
{"material": "Ccce AuSn₄(010) on F-43m ErAuSn(100)", "family": "metals on semiconductors and insulators", "design": {"substrate": "ErAuSn", "film": "AuSn4", "fit": 1}, "method": "One abrupt interface between two stoichiometric slabs in vacuum, at 0 K, with the film strained to the substrate. Indices are on the axes of each space group's standard setting. Each crystal was relaxed beforehand in r²SCAN+rVV10 in VASP. The learned potential PET-MAD ranked its faces and endings, and with D3 chose the arrangement, and but for magnetic metals and some other magnets set the film's thinning and inner displacements and each slab's far face, which DFT holds as they are. r²SCAN+rVV10 in our DFT code (PAW, 480 eV, dipole correction) relaxed up to 6 Å on each side of the interface, and the same atoms of each slab alone, for up to three pairs of endings. The values are those of the pair with the highest work of separation less the cost of its two cuts, which is the potential's less what the bare slabs gain in DFT. Band edges are those of the unstrained bulk crystals in HSE06, plus any spin–orbit shift from r²SCAN in VASP, lined up by the atoms' potentials in each slab's middle, and followed to the interface along any field there.", "check_against_measurements": {"summary": "The barriers were compared with published measurements on 249 pairs, whatever face was measured and with a pair's two barriers related by its measured gap, and were 0.45 eV off for electrons and 0.53 for holes (root mean square), with the largest misses on wide gaps. Their differences between two substrates under one metal beat predicting none, though for electrons only narrowly without the gaps of over 5 eV, but those between two metals on one substrate didn't: they were 0.44 eV off against 0.38, though 70% of those measured at 0.2 eV or more had the right sign. The works were compared with those of 62 pairs, mostly from liquid drops on ceramics or glass and then raised by 28% (the median by which the solid metals' calculated surface energies exceed their liquids' measured surface tensions), and were 0.76 J/m² too high on average, most of all on nitrides, SiC and diamond, and their differences were worse than predicting none (1.04 against 0.54 J/m²). The dipole is unchecked. Where two metals' barriers were calculated to differ by 0.65 eV or more, the measured difference was typically a third of that, so a ranking of metals is the calculation's, and may not hold in real contacts. The 25 electron barriers that were calculated at 0.6 eV or less, with 1.5 eV or more for holes, were 0.5 eV too low on average. About a fifth of the library was added after this comparison: most of its magnets, ordered alloys and semimetals, every crystal of over 24 atoms, and those with Pr, Nd or a noble gas. Eleven electron barriers with those metals, seven of them Cr's, were then 0.77 eV off, or 0.43 without Cr on BN, which was 2.2 eV too low. Three more were stopped unfinished.", "properties": {"electron barrier": {"bar": "missed, with an error in a change of substrate of 0.63 eV, against a bar of 0.40 and 1.31 for predicting no change", "least_change_taken_as_resolved": "0.65 eV"}, "hole barrier": {"bar": "missed, with an error in a change of substrate of 0.80 eV, against a bar of 0.40 and 1.71 for predicting no change", "least_change_taken_as_resolved": "0.8 eV"}}, "failed": {"a barrier's change between two metals on one substrate": "an error of 0.44 eV, against a bar of 0.40 and 0.38 for predicting no change", "work of separation": "an error in a change of 1.04 J/m², against a bar of 0.45 and 0.54 for predicting no change"}}, "known_limit": "Against measurements of liquid metals on crystals with a gap, this method's works of separation did worse than predicting no change. They are those of ideal, clean faces, and can be many times the measured ones, above all on diamond, SiC and nitrides. Where our DFT code holds a lanthanide's 4f shell in the core, it uses pslibrary's PAW files with an added f projector. That projector was set by agreement with VASP, so a repeat in VASP isn't wholly independent.", "warnings": ["The 4f electrons of Er are held in the core, as for a trivalent atom, by pslibrary's PAW files with an added f projector that was set by agreement with VASP.", "Nothing tests how far the two crystals would react in time, or whether this interface could be grown. Other faces, endings or oxygen contents can give very different values."], "caution": "Some of these results are doubtful; see the notes after them.", "substrate": {"formula": "ErAuSn", "space_group": "F-43m", "lattice_lengths_A": [6.618, 6.618, 6.618], "face": "(100)", "cells_in_the_ending": 2, "outer_planes_before_relaxing": "Au, Er₂Sn₂ at 1.7 Å", "on_the_relaxed_bare_face": "each element's outermost atom lies at a depth of 0.0 Å for Au, 1.1 Å for Sn and 1.2 Å for Er", "hse06_gap_eV": 0.03, "r2scan_rvv10_gap_without_spin_orbit_coupling_eV": 0.1, "spin_orbit_coupling_included": true, "bare_ionisation_energy_eV": 3.81, "bare_electron_affinity_eV": 3.78}, "film": {"formula": "AuSn4", "space_group": "Ccce", "lattice_lengths_A": [6.533, 11.803, 6.516], "face": "(010)", "cells_in_the_ending": 1, "outer_planes_before_relaxing": "Au, Sn₄ at 1.5 Å (the cut goes through a plane of Au₂, and leaves it partly filled, with Au)", "on_the_relaxed_bare_face": "each element's outermost atom lies at a depth of 0.0 Å for Au and 0.3 Å for Sn", "note": "The lattice lengths are the unstrained crystal's, and the bare levels the strained film's.", "bare_work_function_eV": 4.41}, "fit": "1 cell of AuSn₄(010) on 2 of ErAuSn(100), with [100] along [001], in 43.8 Å² and 62 atoms; the film is strained by +1.6% and +1.3% in the plane and −1.5% along its normal", "values": {"electron_barrier_eV": -0.02, "hole_barrier_eV": 0.05, "work_of_separation_J_per_m2": 1.69, "shortest_distance_across_A": 2.88, "interface_dipole_eV": 0.66}, "standard_errors": {"electron_barrier_eV": 0.2, "hole_barrier_eV": 0.2, "interface_dipole_eV": 0.2}, "definitions": {"electron_barrier_eV": "The substrate's conduction edge less the Fermi level.", "hole_barrier_eV": "The Fermi level less the substrate's valence edge.", "work_of_separation_J_per_m2": "The energy to part the interface into two relaxed slabs, with the film still strained.", "shortest_distance_across_A": "The shortest distance between an atom of the substrate and one of the film.", "interface_dipole_eV": "How far joining raises the film's levels against the substrate's, from where a common vacuum level puts them.", "standard_errors": "Rough allowances for tied endings, a field in a slab, charge in r²SCAN's bands or a semimetal's gap on the k-mesh. They aren't statistical, and leave out the method's own error."}, "search": ["the learned potential PET-MAD, with D3's dispersion, relaxed 32 placings, and has a work of separation of 1.76 J/m² for this one", "ErAuSn(100) is made neutral by a partly filled outer plane, and ends, before relaxing and in 2 cells of its face, in Au, Er₂Sn₂ at 1.7 Å", "AuSn₄ ends, before relaxing and in one cell of its face, in Au, Sn₄ at 1.5 Å (the cut goes through a plane of Au₂, and leaves it partly filled, with Au)", "the potential has no spin, and was given Y in place of Er"], "other_endings": [], "bonding": "shortest distance across 2.88 Å (Au–Er, the film's atom first); contacts within 1.17 times their covalent radii and 0.7 Å of both atoms' shortest: Au–Er 4.6 per nm² at 2.88 Å, Sn–Au 9.1 per nm² at 2.90 Å, Au–Sn 4.6 per nm² at 2.91 Å, Sn–Er 4.6 per nm² at 3.29 Å", "structure": {"cell_A": [[4.679, 4.679, 0.0], [-4.679, 4.679, 0.0], [0.0, 0.0, 48.0]], "symbols": "Au Er Sn Er Sn Au Au Er Sn Er Sn Au Au Er Sn Er Sn Au Au Er Sn Er Sn Au Au Er Sn Er Sn Au Au Er Sn Er Sn Au Au Er Sn Er Sn Au Au Sn Sn Sn Sn Sn Sn Sn Sn Au Au Sn Sn Sn Sn Sn Sn Sn Sn Au", "substrate_atoms": 42, "positions_from_the_learned_potential_A": [[-2.34, 4.68, 7.26], [4.47, 4.68, 8.57], [2.33, 6.94, 8.49], [0.2, 4.68, 8.58], [2.34, 2.42, 8.48], [-0.0, 7.02, 10.24], [-0.0, 2.34, 10.24], [-2.34, 7.02, 11.91], [0.01, 4.68, 11.92], [-2.34, 2.34, 11.92], [4.67, 4.68, 11.92], [-2.34, 4.68, 13.61], [2.34, 4.68, 13.61], [0.0, 0.0, 15.26], [-2.34, 2.34, 15.26], [0.0, 4.68, 15.26], [2.34, 2.34, 15.26], [0.0, 7.02, 16.91], [0.0, 2.34, 16.91], [-2.34, 7.02, 18.57], [0.0, 4.68, 18.57], [-2.34, 2.34, 18.57], [0.0, 0.0, 18.57], [-2.34, 4.68, 20.22], [2.34, 4.68, 20.22], [0.0, 0.0, 21.88], [-2.34, 2.34, 21.88], [-0.0, 4.68, 21.88], [2.34, 2.34, 21.88], [0.0, 7.02, 23.53], [0.0, 2.34, 23.53], [2.34, 2.34, 25.21], [-0.0, 4.68, 25.22], [2.34, 7.01, 25.22], [-4.67, 4.68, 25.22], [-2.34, 4.68, 26.9], [2.34, 4.68, 26.91], [0.01, 9.35, 28.59], [-2.34, 2.34, 28.6], [-0.0, 4.68, 28.59], [-2.34, 7.01, 28.6], [0.0, 2.33, 30.37], [0.0, 2.32, 40.74], [2.05, 6.98, 40.37], [-2.04, 7.01, 40.39], [-0.01, 4.96, 40.43], [0.02, 9.03, 40.43], [-1.52, 2.32, 37.57], [1.55, 2.32, 37.58], [0.01, 5.48, 37.55], [0.01, 8.53, 37.54], [2.35, 4.66, 36.06], [-2.33, 4.66, 36.06], [0.03, 3.86, 34.51], [-0.01, 0.79, 34.51], [1.56, 7.0, 34.56], [-1.53, 7.0, 34.56], [0.86, 4.67, 31.8], [3.82, 4.68, 31.8], [-2.33, 3.18, 31.76], [-2.35, 6.18, 31.77], [-0.0, 7.02, 30.39]], "relaxed_positions_A": [[-2.34, 4.68, 7.26], [4.47, 4.68, 8.57], [2.33, 6.94, 8.49], [0.2, 4.68, 8.58], [2.34, 2.42, 8.48], [-0.0, 7.02, 10.24], [-0.0, 2.34, 10.24], [-2.34, 7.02, 11.91], [0.01, 4.68, 11.92], [-2.34, 2.34, 11.92], [4.67, 4.68, 11.92], [-2.34, 4.68, 13.61], [2.34, 4.68, 13.61], [0.0, 0.0, 15.26], [-2.34, 2.34, 15.26], [0.0, 4.68, 15.26], [2.34, 2.34, 15.26], [0.0, 7.02, 16.91], [0.0, 2.34, 16.91], [-2.34, 7.02, 18.57], [0.0, 4.68, 18.57], [-2.34, 2.34, 18.57], [0.0, 0.0, 18.57], [-2.34, 4.68, 20.22], [2.34, 4.68, 20.22], [0.0, 0.0, 21.88], [-2.34, 2.34, 21.88], [0.0, 4.68, 21.88], [2.34, 2.34, 21.88], [0.0, 7.02, 23.53], [0.0, 2.34, 23.53], [2.34, 2.35, 25.18], [0.0, 4.68, 25.2], [2.34, 7.01, 25.18], [-4.68, 4.68, 25.2], [-2.34, 4.68, 26.84], [2.34, 4.68, 26.87], [0.02, 9.35, 28.53], [-2.34, 2.34, 28.49], [-0.02, 4.68, 28.53], [-2.34, 7.01, 28.49], [0.0, 2.34, 30.2], [0.01, 2.32, 40.7], [2.05, 6.99, 40.33], [-2.03, 7.02, 40.35], [-0.01, 4.96, 40.39], [0.02, 9.04, 40.39], [-1.51, 2.33, 37.53], [1.55, 2.33, 37.54], [0.01, 5.48, 37.51], [0.02, 8.53, 37.5], [2.35, 4.67, 36.02], [-2.33, 4.67, 36.02], [0.05, 3.87, 34.46], [-0.03, 0.79, 34.46], [1.57, 7.02, 34.53], [-1.54, 7.0, 34.54], [0.85, 4.67, 31.71], [3.83, 4.68, 31.7], [-2.33, 3.16, 31.7], [-2.34, 6.19, 31.71], [0.0, 7.02, 30.23]], "largest_force_eV_per_A": 0.028}, "notes_on_the_results": {"warnings": ["Alone, the slab of ErAuSn has states deep in its gap, as a face that isn't fully reconstructed does. Its bare levels, the dipole and the work may therefore be far from a real surface's, and so may the line-up where the crystals hardly bond.", "r²SCAN all but closes ErAuSn's gap, so its edges are less sure.", "The Fermi level has reached r²SCAN's own conduction band, whose carriers hold it back, so the barriers are less sure. The edges are read just behind the relaxed atoms.", "A negative barrier's size isn't reliable, since the edges were corrected after the charge had settled, and the k-mesh misses the band's extremum. It means that there is little or no barrier, and that the other is about the gap."]}, "run_times": ["structure search with the learned potential PET-MAD and D3 (62 atoms): 142 s on 16 vCPUs (AMD EPYC).", "r²SCAN+rVV10 potentials and edges of a bulk crystal in our DFT code (3 atoms): 11 s on 16 vCPUs (AMD EPYC).", "HSE06 band edges of a bulk crystal in our DFT code (3 atoms): 78 s on 16 vCPUs (Intel Xeon).", "r²SCAN+rVV10 relaxation of a slab in our DFT code, 3 runs (20 to 62 atoms): 57 to 295 s each on 16 vCPUs (AMD EPYC).", "r²SCAN+rVV10 single point of a slab in our DFT code, 3 runs (20 to 62 atoms): 24 to 182 s each on 16 vCPUs (AMD EPYC)."]}